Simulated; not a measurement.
{"formula": "La3Bi5O12", "space_group": "I-43m", "property": "band gap", "method": {"name": "HSE06, without phonons or spin–orbit coupling, but for the values that name the coupling", "program": "dft", "known_error": "In our tests on 150 semiconductors to which it gave 1 to 4 eV, HSE06 missed the measured gap by 0.3 eV on average, and was up to about 1 eV too narrow in ionic ones."}, "notes": ["HSE06's band edges were sought on its k-mesh, at points where the ground state's bands lie at or near their edges, and where its own levels pointed to a narrower gap. So a place that symmetry doesn't fix is usually taken from those bands, and is only rough.", "The change that spin–orbit coupling makes to the gap is from HSE06 made self-consistent with it.", "HSE06's band edges weren't searched for again with the coupling, so its gap with that may really be narrower.", "In our tests on 16 gaps under 4 eV, HSE06 with the coupling was 0.2 eV narrower than measured on average, and it can be 1 eV narrower in an ionic crystal.", "Coordinates of k are in the reciprocal axes of the conventional cell."], "caution": "The crystal's structure or ground state is in some doubt; see the notes after the results.", "values": {"band_gap_eV": 3.91, "gap_type": "direct", "valence_top_at": "near k = (0.27, 0.2, 0.2)", "conduction_bottom_at": "near k = (0.27, 0.2, 0.2)", "least_direct_gap_eV": 3.91, "band_gap_with_spin_orbit_eV": 3.83, "least_direct_gap_with_spin_orbit_eV": 3.83}, "structure": {"cell": {"a": 11.355}, "sites": [["La", "12d", 0.25, 0.5, 0], ["Bi", "8c", 0.2446, 0.2446, 0.2446], ["Bi", "12e", 0.2786, 0, 0], ["O", "24g", 0.1032, 0.1032, 0.3884], ["O", "24g", 0.1359, 0.1359, 0.6621]], "relaxed_in": "r²SCAN", "starting_structure": "a guess, made by putting other elements into another crystal's structure, and relaxing or resizing it with learned potentials"}, "ground_state": {"method": "r²SCAN", "program": "dft", "energy_above_hull_meV_per_atom": 0, "band_gap_eV": 3.29, "band_gap_with_spin_orbit_eV": 3.18, "magnetic_order": "none"}, "notes_on_the_results": {"notes": ["The valence bands are as high at N, to within 0.01 eV.", "The remaining notes are on the crystal's structure and ground state.", "The ground state's band edges weren't searched for again with spin–orbit coupling, so its gap with that may be too wide."]}, "run_times": {"this_property": ["HSE06 single point with band energies, 2 runs (40 atoms, 2×2×2 k-mesh): 64 s (bands at 2 k-points) and 93 s (bands at 3 k-points) on 16 vCPUs (AMD EPYC).", "HSE06+SOC single point with band energies (40 atoms, 2×2×2 k-mesh, bands at 2 k-points): 24 min on 8 vCPUs (AMD EPYC).", "Together these used 3.9 vCPU-hours."]}}